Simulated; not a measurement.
{"subject": "The ideal tensile strength of the Σ3 (111)[1-10] symmetric tilt boundary of W (bcc), with O as an interstitial", "series": ["Tensile strength of the Σ3 (111)[1-10] symmetric tilt boundary of W (bcc) with guests, at 5.7 atoms per nm²", "Tensile strength of grain boundaries of W (bcc) with O"], "method": "Plane-wave PAW DFT in VASP 6.6.1 (our patched build, which its runs name), at 0 K, without vibrations or spin–orbit coupling. A periodic bicrystal is stretched along its boundaries' normal, with its width held at the bulk's and no shear strain, and its atoms are relaxed at each step. The strength is the highest normal stress on that path. r²SCAN, PBEsol and RPBE each have a path of their own, on their own lattice and with their own random shaking. The cell is too small for a crack or a dislocation to start locally, so this is an ideal strength, far above a real one. The cell has 30 sites, is 4.5 Å across at its narrowest, and has two equivalent boundaries about 14 Å apart. Their starting form was proposed by a search on potentials, relaxed by DFT in our DFT code, and scaled to VASP's lattice. Strains count from that clean cell's height. Each boundary has one O atom for every 0.17 nm², started at the site that was lowest for it in a wider cell, though another may be lower at this coverage. Whether so much would gather there isn't tested. A large guest's path starts compressed, and that of a small one on a site may start stretched. The clean boundary is pulled in the same cell, which may be wider than its smallest repeat, and so weaker. The steps are of 3% strain, until the stress has fallen by a fifth, or for three steps after its highest. A bicrystal goes on past such a fall while it has slid more than it has opened, and for up to six steps after its highest while its stress is rising again. In r²SCAN, PBEsol and RPBE the boundary with O was also taken on to at least 30% strain, and wherever those rules would have stopped it, the next step wasn't cut short for a low stress. Two more, of 1.5% and 0.75%, then start from the highest point so far, and from any earlier peak that it fell a fifth from. Each step's start is shaken by 0.02 Å, and relaxed without symmetry, by an optimiser of ours, to 0.008 eV/Å, or until its stress is 30% under the highest. So a stress that is marked as not fully relaxed shows only where we stopped, and might have fallen to nothing. No test for saddles follows, and the highest point usually lies slightly past an instability. The datasets are O and W_sv, the cutoff is 520 eV, and the Gaussian smearing is 0.15 eV. The bicrystal's mesh is 7×7×1. Stresses are corrected for the basis's own (Pulay) stress, which was found from the bulk's energies, and is +0.1 GPa in r²SCAN. The k-points that are listed for the lattice's runs are counted before the crystal's symmetry reduced them. The paths have no spin. r²SCAN's highest point is also solved from a start with parallel moments on its transition metals, though a rough first run in PBEsol can remove weak ones.", "known_errors": "In our tests, other shaking and a finer k-mesh changed 15 strengths of six boundaries by a median 2%, but one by over 10% (Cu with Bi), and moved Cu's stresses before the peak by up to 9% of its strength, and Al's by about 5%. Merely rerunning an Ir boundary that rearranges changed its strength by up to 12%. Doubling the cell's narrow side lowered the strength of Mo's Σ5 (310) by 11%, and made the Σ3 (111) of Mo and W give way sooner too, but didn't change that of NiAl's Σ5 (310). A second code, our DFT code, with the unstretched cell's height and shear relaxed, gave seven r²SCAN strengths from 5% lower to 0.5% higher. ", "lab_check": "This sort passed its lab check, of the sign of a guest's effect in metals, but with no margin. By the median of two or three boundaries, r²SCAN had the right sign for 36 of 37 pairs of guest and metal that mechanical tests find embrittled, and for 4 of 6 that they find strengthened. Three of those six changes are within 2% of zero, and it wrongly has Th weaken Ir by about 30%. Two more pairs had too few values. Most of the measurements are loose, and the strengths' sizes are unchecked.", "doubts": ["Some of these results are doubtful; see the notes after them."], "the_clean_boundary": {"strain_percent_and_stress_GPa": {"r²SCAN": [[0.0, -0.4], [3.0, 10.8], [6.0, 20.7], [9.0, 28.7], [12.0, 34.4], [15.0, 38.8], [18.0, 42.6], [21.0, 45.3], [22.5, 46.2], [23.25, 46.6], [24.0, 29.9, "not fully relaxed"]], "PBEsol": [[0.0, 0.5], [3.0, 11.7], [6.0, 21.3], [9.0, 29.3], [12.0, 35.2], [15.0, 39.6], [18.0, 43.3], [21.0, 45.9], [22.5, 46.8], [23.25, 47.1], [24.0, 30.3, "not fully relaxed"]], "RPBE": [[0.0, -0.2], [3.0, 10.2], [6.0, 19.1], [9.0, 26.4], [12.0, 31.7], [15.0, 35.6], [18.0, 38.9], [21.0, 41.2], [22.5, 41.9], [23.25, 42.2], [24.0, 26.9, "not fully relaxed"]]}, "strength_GPa": {"r²SCAN": 46.6, "PBEsol": 47.1, "RPBE": 42.2}, "r²SCAN_at_the_highest_stress": {"mean_sideways_stress_GPa": 30.1, "shear_stress_on_the_plane_GPa": 0.0}, "r²SCAN_structures": {"most_stretched_bond": {"atoms": "W–W", "length_A": {"at_0_percent": 2.9, "at_the_highest_stress": 3.85}, "its_nearer_atom_from_a_boundary_A": 0.0}, "roomiest_hole": {"at_0_percent": {"radius_to_the_nearest_nucleus_A": 2.2, "that_atom's_first_distance_from_a_boundary_A": 2}, "at_the_highest_stress": {"radius_to_the_nearest_nucleus_A": 2.6, "that_atom's_first_distance_from_a_boundary_A": 0}, "at_24_percent_not_fully_relaxed": {"radius_to_the_nearest_nucleus_A": 3.4, "that_atom's_first_distance_from_a_boundary_A": 0}}, "largest_sideways_slip_between_neighbours_A": {"at_the_highest_stress": 0.0, "at_24_percent_not_fully_relaxed": 0.3}}}, "the_boundary_with_O": {"strain_percent_and_stress_GPa": {"r²SCAN": [[0.0, -4.4], [3.0, 9.2], [6.0, 18.5], [7.5, 19.7], [8.25, 13.4, "not fully relaxed"], [9.0, 14.3], [12.0, 12.3, "not fully relaxed"], [15.0, -3.9], [18.0, 4.6], [21.0, 13.7], [24.0, 21.5], [27.0, 27.9], [30.0, 32.6], [31.5, 34.5], [32.25, 35.4], [33.0, 21.3, "not fully relaxed"]], "PBEsol": [[0.0, -4.1], [3.0, 9.3], [6.0, 18.5], [7.5, 21.5], [8.25, 22.8], [9.0, 15.7], [12.0, 12.7, "not fully relaxed"], [15.0, -3.7], [18.0, 4.7], [21.0, 13.7], [24.0, 21.5], [27.0, 27.9], [30.0, 33.0], [31.5, 35.0], [32.25, 23.6, "not fully relaxed"], [33.0, 20.5, "not fully relaxed"]], "RPBE": [[0.0, -4.3], [3.0, 7.9], [6.0, 16.0], [7.5, 17.9], [8.25, 19.0], [9.0, 12.8], [12.0, 4.3], [15.0, 10.9, "not fully relaxed"], [18.0, 6.9], [21.0, 12.9], [24.0, 18.4], [27.0, 23.2], [30.0, 27.3], [31.5, 29.2], [32.25, 30.0], [33.0, 17.5, "not fully relaxed"]]}, "last_stress_before_it_first_gave_way_GPa": {"r²SCAN": 19.7, "PBEsol": 22.8, "RPBE": 19.0}, "strength_GPa": {"r²SCAN": 35.4, "PBEsol": 35.0, "RPBE": 30.0}, "r²SCAN_at_the_highest_stress": {"mean_sideways_stress_GPa": 21.2, "shear_stress_on_the_plane_GPa": 0.0}, "r²SCAN_structures": {"most_stretched_bond": {"atoms": "W–W", "length_A": {"at_0_percent": 2.93, "at_the_highest_stress": 6.82}, "its_nearer_atom_from_a_boundary_A": 0.0}, "roomiest_hole": {"at_0_percent": {"radius_to_the_nearest_nucleus_A": 1.9, "that_atom's_first_distance_from_a_boundary_A": 1}, "at_the_highest_stress": {"radius_to_the_nearest_nucleus_A": 2.7, "that_atom's_first_distance_from_a_boundary_A": 0}, "at_33_percent_not_fully_relaxed": {"radius_to_the_nearest_nucleus_A": 3.0, "that_atom's_first_distance_from_a_boundary_A": 1}}, "largest_sideways_slip_between_neighbours_A": {"at_the_highest_stress": 2.6, "at_33_percent_not_fully_relaxed": 2.9}}}, "result": {"strength_GPa": {"r²SCAN": 35.4, "PBEsol": 35.0, "RPBE": 30.0}, "change_from_the_clean_boundary_percent": {"r²SCAN": -24.0, "PBEsol": -25.7, "RPBE": -29.0}, "agreement": "The methods span 15% of the highest strength. In r²SCAN, PBEsol and RPBE it's weaker than the clean boundary. In r²SCAN, PBEsol and RPBE a boundary rearranged before its highest stress, so that comparison is less sure. In r²SCAN, PBEsol and RPBE that strength is of parted grains that only the guests hold. The boundary had first given way at no less than 19.7 GPa in r²SCAN, 22.8 GPa in PBEsol and 19.0 GPa in RPBE."}, "structure": {"about": "The bicrystal at its highest stress, relaxed in r²SCAN, in Cartesian Å. Its boundaries began near 0.5 and 0.0 of its height.", "cell": [[4.487, 0.0, 0.0], [2.244, 3.886, 0.0], [0.0, 0.0, 37.286]], "atoms": ["W 1.13 -0.64 35.81", "W 3.37 3.25 2.65", "W 1.13 1.95 3.86", "W -1.11 0.66 4.83", "W 3.38 3.25 5.84", "W 1.13 1.95 6.86", "W -1.11 0.66 7.86", "W 3.38 3.25 8.89", "W 1.13 1.95 9.91", "W -1.11 0.65 10.93", "W 3.38 3.25 11.95", "W 1.13 1.95 12.95", "W -1.11 0.65 13.97", "W 3.37 3.25 14.98", "W 1.13 1.95 15.95", "W 5.62 4.54 17.17", "W 3.37 0.65 21.29", "W 5.62 1.95 22.50", "W 1.13 -0.64 23.48", "W 3.37 0.66 24.49", "W 5.62 1.95 25.50", "W 1.13 -0.64 26.50", "W 3.37 0.66 27.53", "W 5.62 1.95 28.55", "W 1.13 -0.64 29.57", "W 3.37 0.66 30.59", "W 5.61 1.95 31.59", "W 1.13 -0.64 32.61", "W 3.37 0.66 33.62", "W 5.61 1.95 34.60", "O 5.61 4.54 19.23", "O 1.13 -0.64 0.58"]}, "notes_on_the_results": {"doubts": ["At its highest point in RPBE the fixed cell also bears a shear stress, of up to 17% of its strength, so grains that were free to slide might give another value.", "In r²SCAN, PBEsol and RPBE, the boundary with O has a step that didn't converge, so its highest stress is less sure.", "In r²SCAN, PBEsol and RPBE, the boundary with O had parted by its highest stress, with no bond left between the grains' own atoms, so that stress is what the guest's own bonds bear across the gap, and not what the intact boundary bore."]}, "run_times": ["r²SCAN stresses of the perfect crystal, for its lattice, in VASP (1 atoms): 117 s on 16 vCPUs (AMD EPYC).", "PBEsol stresses of the perfect crystal, for its lattice, in VASP (1 atoms): 44 s on 16 vCPUs (AMD EPYC).", "RPBE stresses of the perfect crystal, for its lattice, in VASP (1 atoms): 63 s on 16 vCPUs (AMD EPYC).", "r²SCAN relaxation in VASP, 27 runs (30 to 32 atoms): 917 to 8,286 s each on 32 vCPUs (AMD EPYC, Intel Xeon).", "r²SCAN single point from other starting moments in VASP, 2 runs (30 to 32 atoms): 812 to 2,392 s each on 32 vCPUs (AMD EPYC).", "PBEsol relaxation in VASP, 27 runs (30 to 32 atoms): 443 to 3,801 s each on 32 vCPUs (AMD EPYC, Intel Xeon).", "RPBE relaxation in VASP, 27 runs (30 to 32 atoms): 405 to 4,076 s each on 32 vCPUs (AMD EPYC, Intel Xeon)."]}